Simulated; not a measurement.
{"formula": "Sc2(TeO3)3", "space_group": "Pnma", "property": "band gap", "method": {"name": "HSE06, without phonons or spin–orbit coupling, but for the values that name the coupling", "program": "dft", "known_error": "In our tests on crystals other than halides to which it gave 4 to 6 eV, HSE06 missed 14 measured band gaps by 0.4 eV on average, nearly always too narrow, and 28 edges of absorption by as much, either way."}, "notes": ["The change that spin–orbit coupling makes to the gap is from HSE06 made self-consistent with it."], "values": {"band_gap_eV": 4.57, "gap_type": "direct", "valence_top_at": "Γ", "conduction_bottom_at": "Γ", "least_direct_gap_eV": 4.57, "band_gap_with_spin_orbit_eV": 4.5, "least_direct_gap_with_spin_orbit_eV": 4.5}, "structure": {"cell": {"a": 8.037, "b": 18.213, "c": 5.398}, "sites": [["Sc", "8d", 0.1854, 0.0637, 0.2094], ["Te", "4c", 0.1488, 0.25, 0.2732], ["Te", "8d", 0.135, 0.6292, 0.1882], ["O", "4c", 0.3533, 0.25, 0.45], ["O", "8d", 0.0626, 0.5716, 0.9038], ["O", "8d", 0.1513, 0.1227, 0.5371], ["O", "8d", 0.182, 0.5407, 0.3794], ["O", "8d", 0.2058, 0.1719, 0.0538]], "relaxed_in": "r²SCAN", "starting_structure": "a guess, made by putting other elements into another crystal's structure, and relaxing or resizing it with learned potentials"}, "ground_state": {"method": "r²SCAN", "program": "dft", "energy_above_hull_meV_per_atom": 0, "band_gap_eV": 3.76, "band_gap_with_spin_orbit_eV": 3.69, "magnetic_order": "none"}, "run_times": {"this_property": ["HSE06 single point with band energies (56 atoms, 8 k-points, bands at 4 k-points): 50 s on 32 vCPUs (Intel Xeon).", "HSE06 single point (56 atoms, 6 k-points): 26 s on 16 vCPUs (Intel Xeon).", "HSE06+SOC single point (56 atoms, 6 k-points): 5.1 min on 32 vCPUs (Intel Xeon).", "Together these used 3.3 vCPU-hours."]}}